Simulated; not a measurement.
{"series": "Paramagnetic pairs with Al on a site of Ga in β-Ga₂O₃, at the charge 0", "what_changes": "its partner (a small v is a vacancy)", "about": "These values are gathered from the members' own records, and the series may have further members that aren't given here. A pair of members is compared in the methods that have both. The methods disagree on it if two put it in opposite orders, each by more than any stated margin, and it's otherwise too close to tell if one is within that margin. Signs are counted likewise. A percentage is null where the mean size is within the margin. Agreement between methods doesn't show that they're right.", "quantities": [{"quantity": "the principal hyperfine coupling of ⁶⁹Ga, for the shell and along the axis where it's largest in HSE06, in MHz", "methods_and_checks": ["These are calculated by DFT in VASP, in HSE06, a dielectric-dependent PBE0, r²SCAN and PBEsol, all at HSE06's static structure, with no spin–orbit coupling. Even in the hybrids, a small isotropic part can be off by tens of per cent or more for that reason, as each record's tests on radicals show. Each cell has one k-point. For the same spin density a coupling goes as 1/S. Against measured couplings, HSE06's median error in size was 7% for nuclei other than transition-metal guests' own, which passed our check, and 39% for those, which missed it: d³ and d⁵ ions were too small, and the d⁷ and d⁸ ions of Co, Ni and Cu too large."], "members": [{"member": "Be_Ga, S = 1/2", "note": "on site 1 of Ga's 2 kinds (4 O at a mean 1.84 Å in the crystal) and site 2 of Ga's 2 kinds (6 O at a mean 2.00 Å in the crystal)", "HSE06": -54.4, "DD-PBE0": -53.9, "r²SCAN": -56.1, "PBEsol": -58.3}, {"member": "Ca_Ga, S = 1/2", "note": "on site 2 of Ga's 2 kinds (6 O at a mean 2.00 Å in the crystal) and site 2 of Ga's 2 kinds (6 O at a mean 2.00 Å in the crystal)", "HSE06": -73.2, "DD-PBE0": -73.0, "r²SCAN": -72.9, "PBEsol": -54.5}, {"member": "Fe_Ga, S = 5/2", "note": "on site 2 of Ga's 2 kinds (6 O at a mean 2.00 Å in the crystal) and site 2 of Ga's 2 kinds (6 O at a mean 2.00 Å in the crystal)", "HSE06": 6.46, "DD-PBE0": 6.32, "r²SCAN": 7.96, "PBEsol": 10.9}, {"member": "Li_Ga, S = 1", "note": "on site 1 of Ga's 2 kinds (4 O at a mean 1.84 Å in the crystal) and site 2 of Ga's 2 kinds (6 O at a mean 2.00 Å in the crystal)", "HSE06": -41.5, "DD-PBE0": -41.3, "r²SCAN": -42.1, "PBEsol": -36.8}, {"member": "Mg_Ga, S = 1/2", "note": "on site 2 of Ga's 2 kinds (6 O at a mean 2.00 Å in the crystal) and site 2 of Ga's 2 kinds (6 O at a mean 2.00 Å in the crystal)", "HSE06": -76.7, "DD-PBE0": -76.4, "r²SCAN": -75.6, "PBEsol": -57.8}, {"member": "Ti_Ga, S = 1/2", "note": "on site 2 of Ga's 2 kinds (6 O at a mean 2.00 Å in the crystal) and site 2 of Ga's 2 kinds (6 O at a mean 2.00 Å in the crystal); the PAW file's error in its metal's a is large. In PBEsol this coupling differs between the one k-point and a mesh by 34% of the larger.", "HSE06": 127.0, "DD-PBE0": 123.0, "r²SCAN": 216.0, "PBEsol": 316.0}, {"member": "Zn_Ga, S = 1/2", "note": "on site 1 of Ga's 2 kinds (4 O at a mean 1.84 Å in the crystal) and site 2 of Ga's 2 kinds (6 O at a mean 2.00 Å in the crystal)", "HSE06": -67.6, "DD-PBE0": -67.5, "r²SCAN": -67.6, "PBEsol": -53.6}], "agreement": {"margin": 1.0, "all methods": {"on_each_member's_sign": {"agree": 7, "disagree": 0}, "on_each_pair's_order": {"agree": 17, "disagree": 2, "too_close_to_tell": 2}}, "DD-PBE0 against HSE06": {"on_each_member's_sign": {"agree": 7, "disagree": 0}, "on_each_pair's_order": {"agree": 21, "disagree": 0}, "mean_difference": -0.406, "mean_absolute_difference_as_percent_of_the_mean_size": 1.2, "mean_absolute_difference_in_changes_between_members_as_percent_of_their_mean_size": 1.8}, "r²SCAN against HSE06": {"on_each_member's_sign": {"agree": 7, "disagree": 0}, "on_each_pair's_order": {"agree": 21, "disagree": 0}, "mean_difference": 12.8, "mean_absolute_difference_as_percent_of_the_mean_size": 21.1, "mean_absolute_difference_in_changes_between_members_as_percent_of_their_mean_size": 34.8}, "PBEsol against HSE06": {"on_each_member's_sign": {"agree": 7, "disagree": 0}, "on_each_pair's_order": {"agree": 17, "disagree": 2, "too_close_to_tell": 2}, "mean_difference": 35.1, "mean_absolute_difference_as_percent_of_the_mean_size": 56.8, "mean_absolute_difference_in_changes_between_members_as_percent_of_their_mean_size": 78.0}}}, {"quantity": "the principal hyperfine coupling of ¹⁷O, for the shell and along the axis where it's largest in HSE06, in MHz", "methods_and_checks": ["These are calculated by DFT in VASP, in HSE06, a dielectric-dependent PBE0, r²SCAN and PBEsol, all at HSE06's static structure, with no spin–orbit coupling. Even in the hybrids, a small isotropic part can be off by tens of per cent or more for that reason, as each record's tests on radicals show. Each cell has one k-point. For the same spin density a coupling goes as 1/S. Against measured couplings, HSE06's median error in size was 7% for nuclei other than transition-metal guests' own, which passed our check, and 39% for those, which missed it: d³ and d⁵ ions were too small, and the d⁷ and d⁸ ions of Co, Ni and Cu too large."], "members": [{"member": "Be_Ga, S = 1/2", "note": "on site 1 of Ga's 2 kinds (4 O at a mean 1.84 Å in the crystal) and site 2 of Ga's 2 kinds (6 O at a mean 2.00 Å in the crystal)", "HSE06": -318.0, "DD-PBE0": -321.0, "r²SCAN": -351.0, "PBEsol": -221.0}, {"member": "Ca_Ga, S = 1/2", "note": "on site 2 of Ga's 2 kinds (6 O at a mean 2.00 Å in the crystal) and site 2 of Ga's 2 kinds (6 O at a mean 2.00 Å in the crystal)", "HSE06": -301.0, "DD-PBE0": -306.0, "r²SCAN": -297.0, "PBEsol": -172.0}, {"member": "Fe_Ga, S = 5/2", "note": "on site 2 of Ga's 2 kinds (6 O at a mean 2.00 Å in the crystal) and site 2 of Ga's 2 kinds (6 O at a mean 2.00 Å in the crystal)", "HSE06": -19.7, "DD-PBE0": -19.6, "r²SCAN": -21.8, "PBEsol": -19.8}, {"member": "Li_Ga, S = 1", "note": "on site 1 of Ga's 2 kinds (4 O at a mean 1.84 Å in the crystal) and site 2 of Ga's 2 kinds (6 O at a mean 2.00 Å in the crystal)", "HSE06": -155.0, "DD-PBE0": -158.0, "r²SCAN": -164.0, "PBEsol": -108.0}, {"member": "Mg_Ga, S = 1/2", "note": "on site 2 of Ga's 2 kinds (6 O at a mean 2.00 Å in the crystal) and site 2 of Ga's 2 kinds (6 O at a mean 2.00 Å in the crystal)", "HSE06": -307.0, "DD-PBE0": -312.0, "r²SCAN": -299.0, "PBEsol": -172.0}, {"member": "Ti_Ga, S = 1/2", "note": "on site 2 of Ga's 2 kinds (6 O at a mean 2.00 Å in the crystal) and site 2 of Ga's 2 kinds (6 O at a mean 2.00 Å in the crystal); the PAW file's error in its metal's a is large", "HSE06": 8.16, "DD-PBE0": 8.04, "r²SCAN": 5.31, "PBEsol": 3.1}, {"member": "Zn_Ga, S = 1/2", "note": "on site 1 of Ga's 2 kinds (4 O at a mean 1.84 Å in the crystal) and site 2 of Ga's 2 kinds (6 O at a mean 2.00 Å in the crystal)", "HSE06": -292.0, "DD-PBE0": -298.0, "r²SCAN": -285.0, "PBEsol": -180.0}], "agreement": {"margin": 1.0, "all methods": {"on_each_member's_sign": {"agree": 7, "disagree": 0}, "on_each_pair's_order": {"agree": 18, "disagree": 2, "too_close_to_tell": 1}}, "DD-PBE0 against HSE06": {"on_each_member's_sign": {"agree": 7, "disagree": 0}, "on_each_pair's_order": {"agree": 21, "disagree": 0}, "mean_difference": -3.15, "mean_absolute_difference_as_percent_of_the_mean_size": 1.6, "mean_absolute_difference_in_changes_between_members_as_percent_of_their_mean_size": 1.8}, "r²SCAN against HSE06": {"on_each_member's_sign": {"agree": 7, "disagree": 0}, "on_each_pair's_order": {"agree": 21, "disagree": 0}, "mean_difference": -3.99, "mean_absolute_difference_as_percent_of_the_mean_size": 4.7, "mean_absolute_difference_in_changes_between_members_as_percent_of_their_mean_size": 9.5}, "PBEsol against HSE06": {"on_each_member's_sign": {"agree": 7, "disagree": 0}, "on_each_pair's_order": {"agree": 18, "disagree": 2, "too_close_to_tell": 1}, "mean_difference": 73.5, "mean_absolute_difference_as_percent_of_the_mean_size": 37.5, "mean_absolute_difference_in_changes_between_members_as_percent_of_their_mean_size": 43.8}}}]}